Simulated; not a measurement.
{"property": "how strain changes a point defect's energies", "host": "bixbyite In2O3", "formula": "In2O3", "defect": "an interstitial H", "symbol": "H_i", "method": "Plane-wave PAW DFT, in a supercell of 160 sites with one k-point away from Γ, Gaussian smearing of 0.01 eV and no symmetry, at 0 K and without vibrations, dispersion or spin–orbit coupling. Each charge starts from its own lowest site, structure and spin, which a search of many sites, rebonded shapes and random moves had found in r²SCAN and HSE06, without strain and with an older build. HSE06 relaxed the atoms to 0.005 eV/Å without strain, and to 0.01 at each strain of the series. DD-r²SCAN and r²SCAN each moved the atoms again, without strain. Each method has its own lattice and elastic constants, and its cutoff's middle is 510 eV in HSE06, 570 eV in DD-r²SCAN and 570 eV in r²SCAN. DD-r²SCAN is a dielectric-dependent global hybrid on r²SCAN, whose 23.2% of exact exchange is the inverse of r²SCAN's optical permittivity. Each relaxed cell was searched for lower electronic states. A strained one starts from the unstrained structure and magnetic order, so another form may come lower under strain. Dipoles come from the stress less the perfect supercell's, averaged over the defect's own symmetry. Charged formation energies have Kumagai and Oba's correction, with r²SCAN's static permittivity and its slope in the strain. Their dipoles take the band edge's own slope, in place of the program's estimated offset.", "known_error": "Against measurements, and as a share of their mean size, HSE06 missed the volumes of 12 dopants in Si, Ge, GaAs and diamond by 20% on average, the pressure shifts of 16 levels in Si, Ge, GaAs and InP by 19%, and the traceless dipoles of 6 defects in Si and diamond by 26%, with every clear sign right. Most of those levels' shifts are largely the band's own. No other host was checked, and so no oxide or nitride.", "definitions": "Strain and stress are positive in tension. The conventional cell's a lies along x and its b in the plane of x and y, and tensors are listed as xx, yy, zz, yz, xz and xy. The elastic dipole is minus the formation energy's slope in the strain, with the atoms' chemical potentials fixed. The relaxation volume is that energy's slope in the pressure, where 1 Å³ is 6.24 meV/GPa. It's the crystal's change of volume at a fixed number of sites. An atom's listed neighbours are only its nearest, and may leave out bonds that are over about a tenth longer. A charged defect's values depend on where its electrons go, and have the Fermi level tied to the valence band's top unless they name the conduction band. Where a strain splits either edge, dipoles and slopes take its mean, while the series takes the highest valence state and the lowest conduction one. Under biaxial strain the crystal is a film on the named plane with a free face, and under uniaxial stress a bar along the named direction with free sides, both by linear elasticity. Slopes are for the printed orientation under each equivalent plane or direction. The series takes at each sign the one that lowers the energy most, as if the defect could turn. The values hold only for the printed form and its copies under the host's symmetry. Any form on an unlike site or along an unlike bond wasn't strained, though it can lie close in energy and have slopes of the other sign.", "notes": [], "host_crystal": {"space_group": "Ia-3", "a_b_c_Å": {"HSE06": [10.139, 10.139, 10.139], "DD-r²SCAN": [10.079, 10.079, 10.079], "r²SCAN": [10.157, 10.157, 10.157]}, "volume_per_atom_Å3": {"HSE06": 13.03, "DD-r²SCAN": 12.8, "r²SCAN": 13.1}, "bulk_modulus_GPa": {"HSE06": 171, "DD-r²SCAN": 186, "r²SCAN": 169}, "elastic_constants_in_HSE06_GPa": {"C11": 260, "C12": 127, "C44": 67}, "band_gap_eV": {"HSE06": 2.64, "DD-r²SCAN": 3.67, "r²SCAN": 1.67}, "gap_under_pressure_meV_per_GPa": {"HSE06": 37.1, "DD-r²SCAN": 35.6, "r²SCAN": 33.7}, "dipole_to_add_per_unit_charge_for_the_conduction_band_in_HSE06_eV": [6.3, 6.3, 6.3, 0.0, 0.0, 0.0]}, "states": [{"charge": 1, "net_spin_μB": 0, "structure_in_HSE06": {"point_group_within_0.1_Å": "1", "in_words": "One H lies between the sites, with 1 O at 0.98 Å. The host's other largest moves are O by 0.35 Å.", "nearest_atoms_Å": ["H 0.00 0.00 0.00", "O -0.38 0.67 -0.60"]}, "Bader_charges_and_volumes_in_HSE06": "H +0.60 e and 1.5 Å³; the perfect host's In +1.97 e and 12.1 Å³; the perfect host's O -1.32 e and 13.6 Å³", "elastic_dipole_eV": {"HSE06": [5.3, 3.2, 3.1, -0.3, 0.2, -0.1], "DD-r²SCAN": [5.4, 3.4, 3.3, -0.3, 0.1, 0.0], "r²SCAN": [5.3, 3.3, 3.3, -0.4, 0.2, 0.0]}, "relaxation_volume_Å3": {"HSE06": 3.6, "DD-r²SCAN": 3.5, "r²SCAN": 3.8}, "relaxation_volume_with_the_Fermi_level_at_the_conduction_band_Å3": {"HSE06": 9.6, "DD-r²SCAN": 9.2, "r²SCAN": 9.2}, "slopes_of_the_formation_energy": {"meV_per_%_of_biaxial_strain": {"(0 0 1)": {"HSE06": -55, "DD-r²SCAN": -54, "r²SCAN": -54}, "(0 1 0)": {"HSE06": -53, "DD-r²SCAN": -53, "r²SCAN": -53}, "(1 0 0)": {"HSE06": -12, "DD-r²SCAN": -12, "r²SCAN": -13}}, "meV_per_%_of_strain_under_uniaxial_stress": {"[1 1 0]": {"HSE06": -17, "DD-r²SCAN": -19, "r²SCAN": -18}, "[1 -1 0], [1 0 1]": {"HSE06": -21, "DD-r²SCAN": -19, "r²SCAN": -20}, "[1 0 -1]": {"HSE06": -15, "DD-r²SCAN": -17, "r²SCAN": -15}, "[0 1 -1]": {"HSE06": -8, "DD-r²SCAN": -8, "r²SCAN": -9}, "[0 1 1]": {"HSE06": 0, "DD-r²SCAN": 0, "r²SCAN": 1}}}}], "agreement_of_the_methods": "Each of the defect's volumes and slopes has 3 methods. Of the 9 that aren't close to zero, they agree on every sign, and their range is a median 9% of the largest size.", "series_in_HSE06": {"hydrostatic_pressure": {"volume_change_%": [-1.5, 0.0, 1.5], "pressure_GPa": [2.66, 0.0, -2.47], "band_gap_eV": [2.734, 2.637, 2.543], "charge_+1": {"change_in_formation_energy_meV": [59, 0, -58], "the_same_at_the_conduction_band_meV": [155, 0, -152], "mean_distance_from_H_to_its_1_nearest_O_Å": [0.982, 0.981, 0.98]}}, "biaxial_strain_on_(0 0 1)_unless_another_is_named": {"strain_%": [-2.0, -1.0, 0.0, 1.0, 2.0], "stress_GPa": [-5.54, -2.7, 0.0, 2.56, 4.99], "volume_change_per_unit_strain": 1.02, "band_gap_eV": [2.72, 2.685, 2.637, 2.558, 2.467], "rise_of_the_valence_top_beyond_its_mean_slope_meV": [38, 15, 0, 13, 33], "charge_+1": {"plane": ["(1 0 0)", "(1 0 0)", null, "(0 0 1)", "(0 0 1)"], "change_in_formation_energy_meV": [52, 25, 0, -43, -80], "the_same_at_the_conduction_band_meV": [135, 72, 0, -122, -250], "mean_distance_from_H_to_its_1_nearest_O_Å": [0.989, 0.985, 0.981, 0.981, 0.982]}}, "uniaxial_stress_along_[1 1 0]_unless_another_is_named": {"strain_%": [-1.0, 0.0, 1.0], "stress_GPa": [-1.81, 0.0, 1.74], "volume_change_per_unit_strain": 0.35, "band_gap_eV": [2.654, 2.637, 2.612], "rise_of_the_valence_top_beyond_its_mean_slope_meV": [5, 0, 3], "charge_+1": {"direction": ["[0 1 1]", null, "[1 0 1]"], "change_in_formation_energy_meV": [5, 0, -18], "the_same_at_the_conduction_band_meV": [21, 0, -43], "mean_distance_from_H_to_its_1_nearest_O_Å": [0.981, 0.981, 0.982]}}}, "run_times": ["HSE06 relaxation and search for lower states of the perfect supercell, in the DFT code (160 atoms): 33 s on one H200.", "HSE06 relaxation and search for lower states, in the DFT code (161 atoms): 39 s on one H200.", "HSE06 relaxations and searches for lower states under strain of the perfect supercell, in the DFT code (160 atoms): 53 s on one H100.", "HSE06 relaxations and searches for lower states under strain of the perfect supercell, in the DFT code, 4 runs (160 atoms): 56 to 116 s each on one H200.", "HSE06 relaxations and searches for lower states under strain, in the DFT code (161 atoms): 208 s on one H200.", "DD-r²SCAN relaxation and search for lower states of the perfect supercell, in the DFT code (160 atoms): 50 s on one H100.", "DD-r²SCAN relaxation and search for lower states, in the DFT code (161 atoms): 43 s on one H200.", "r²SCAN relaxation and search for lower states of the perfect supercell, in the DFT code (160 atoms): 91 s on 16 vCPUs (AMD EPYC).", "r²SCAN relaxation and search for lower states, in the DFT code (161 atoms): 72 s on 16 vCPUs (AMD EPYC)."]}